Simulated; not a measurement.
{"formula": "RaC2O4·H2O", "space_group": "C2/m", "property": "orbital make-up of the electronic states", "method": {"name": "r²SCAN, with Löwdin's projections of the states", "program": "our DFT code", "known_error": "In our tests on 61 crystals, our DFT code and VASP agreed within 0.05 eV on a centre and 1 point on a share nine times in ten, but another choice of orbitals often changes a share by 10 to 60% of itself, and typically moves a centre by 0.1 eV, or by 0.3 for an early metal's d and 0.7 for a metal's p."}, "notes": ["Our DFT code projects the states on free atoms' orbitals, made orthogonal by Löwdin's method, and our own script averages over energy, so counts and shares are approximate.", "A shell's centre is the mean energy of the middle 80% of its filled states, over all its element's atoms, and its marks are the means around their 10% and 90% points. Its count includes its share of the bonds, so a formally empty shell has one too.", "Energies are from the valence-band top, and states are counted down to −12 eV. A shell may have gaps between its marks, so its centre is a mean and needn't be a level. Weight in a distant band can pull a mark far out, and the centre too.", "The shares of the highest filled and the lowest empty state are means over any states that are degenerate with them. Those within 0.3 eV can differ, since a flatter band nearby can outweigh that state.", "The rest of the states lies in shells that aren't named, such as most elements' outer s, or in no orbital, as between the atoms. Most metals' empty p shells aren't projected on, so their neighbours' counts and shares take in part of that weight.", "The empty d shell of Ra is projected on for the shares, and not for the counts.", "The d shell of Ra is wide enough to take in part of the neighbours' states, so its weight in the filled states can be too high.", "The values leave out spin–orbit coupling.", "The remaining notes are on the crystal's structure and ground state.", "Nearly all the compounds of Ra from which the hull is built are copies of like elements' compounds, so a missing competing phase is likelier than usual.", "The gap in r²SCAN is typically 20 to 30% too narrow, by our tests."], "caution": "Some of these results are doubtful; see the notes after them.", "values": {"filled_shells": {"H 1s": {"electrons_per_atom": 0.4, "centre_eV": -7.38, "lower_mark_eV": -8.1, "upper_mark_eV": -3.6}, "C 2p": {"electrons_per_atom": 1.9, "centre_eV": -6.16, "lower_mark_eV": -10.5, "upper_mark_eV": -2.6}, "O 2p": {"electrons_per_atom": 4.8, "centre_eV": -3.22, "lower_mark_eV": -7.3, "upper_mark_eV": -0.5}}, "shares_within_0.3_eV_of_the_valence_band_top_percent": {"O 2p": 82, "C 2p": 8, "Ra 6d": 2, "the rest": 8}, "shares_within_0.3_eV_of_the_conduction_band_bottom_percent": {"O 2p": 46, "C 2p": 44, "Ra 6d": 4, "the rest": 6}, "shares_of_the_highest_filled_state_percent": {"O 2p": 80, "C 2p": 9, "Ra 6d": 2, "the rest": 9}, "shares_of_the_lowest_empty_state_percent": {"O 2p": 44, "C 2p": 41, "Ra 6d": 7, "H 1s": 1, "the rest": 7}}, "structure": {"cell": {"a": 10.464, "b": 8.018, "c": 7.049, "beta": 122.44}, "sites": [["Ra", "4i", 0.217, 0, 0.3177], ["H", "8j", 0.0484, 0.3989, 0.8296], ["C", "8j", 0.1365, 0.0981, 0.7617], ["O", "4i", 0.4755, 0, 0.2607], ["O", "8j", 0.0883, 0.167, 0.8719], ["O", "8j", 0.1823, 0.1686, 0.6505]], "relaxed_in": "r²SCAN", "starting_structure": "a guess, made by putting other elements into another crystal's structure, with its cell estimated from like compounds, by learned potentials and a fit to DFT's volumes"}, "ground_state": {"method": "r²SCAN", "program": "our DFT code", "energy_above_hull_meV_per_atom": 44, "magnetic_order": "none"}, "notes_on_the_results": {"notes": ["What a shell has below the lowest energy that is counted, as in the 2s bands of N, O and F, is left out, so its count can be short. That limit may run through a band here, so the marks and centres of C 2p may depend on it."]}, "run_times": {"this_property": ["Our DFT code, r²SCAN single point with density of states, 2 runs (20 atoms, 5×5×5 k-mesh, 10×10×10 k-mesh for the density of states): 62 to 96 s each on 16 vCPUs (Intel Xeon).", "Of these, the runs added for the analysis of the shells (methods run: r²SCAN) used 17 vCPU-minutes.", "Of these, the runs added for the analysis of the band edges (methods run: r²SCAN) used 26 vCPU-minutes.", "A calculation may also rest on runs that weren't added for it."]}}